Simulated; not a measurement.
{"property": "how strain changes a point defect's energies", "host": "zinc-blende AlAs", "formula": "AlAs", "defect": "Si on a site of Al paired with an interstitial H", "symbol": "Si_Al–H_i", "method": "Plane-wave PAW DFT, in a supercell of 256 sites with one k-point away from Γ, Gaussian smearing of 0.01 eV and no symmetry, at 0 K and without vibrations, dispersion or spin–orbit coupling. Each charge starts from its own lowest site, structure and spin, which a search of many sites, rebonded shapes and random moves had found in r²SCAN and HSE06, without strain and with an older build. HSE06 relaxed the atoms to 0.005 eV/Å without strain, and to 0.01 at each strain of the series. DD-r²SCAN and r²SCAN each moved the atoms again, without strain. Each method has its own lattice and elastic constants, and its cutoff's middle is 510 eV in HSE06, 570 eV in DD-r²SCAN and 570 eV in r²SCAN. DD-r²SCAN is a dielectric-dependent global hybrid on r²SCAN, whose 12.1% of exact exchange is the inverse of r²SCAN's optical permittivity. G₀W₀ gives only the slope of the host's gap, on r²SCAN's orbitals and lattice and among 6×6×6 k-points. Each relaxed cell was searched for lower electronic states. A strained one starts from the unstrained structure and magnetic order, so another form may come lower under strain. Dipoles come from the stress less the perfect supercell's, averaged over the defect's own symmetry. Charged formation energies have Kumagai and Oba's correction, with r²SCAN's static permittivity and its slope in the strain. Their dipoles take the band edge's own slope, in place of the program's estimated offset.", "known_error": "Against measurements, and as a share of their mean size, HSE06 missed the volumes of 12 dopants in Si, Ge, GaAs and diamond by 20% on average, the pressure shifts of 16 levels in Si, Ge, GaAs and InP by 19%, and the traceless dipoles of 6 defects in Si and diamond by 26%, with every clear sign right. Most of those levels' shifts are largely the band's own. No other host was checked, and so no oxide or nitride.", "definitions": "Strain and stress are positive in tension. The conventional cell's a lies along x and its b in the plane of x and y, and tensors are listed as xx, yy, zz, yz, xz and xy. The elastic dipole is minus the formation energy's slope in the strain, with the atoms' chemical potentials fixed. The relaxation volume is that energy's slope in the pressure, where 1 Å³ is 6.24 meV/GPa. It's the crystal's change of volume at a fixed number of sites. An atom's listed neighbours are only its nearest, and may leave out bonds that are over about a tenth longer. A charged defect's values depend on where its electrons go, and have the Fermi level tied to the valence band's top unless they name the conduction band. Where a strain splits either edge, dipoles and slopes take its mean, while the series takes the highest valence state and the lowest conduction one. Under biaxial strain the crystal is a film on the named plane with a free face, and under uniaxial stress a bar along the named direction with free sides, both by linear elasticity. Slopes are for the printed orientation under each equivalent plane or direction. The series takes at each sign the one that lowers the energy most, as if the defect could turn. Each charge is oriented and turned by itself, so the difference of two charges' printed slopes needn't be a level's.", "notes": ["In HSE06's lowest form at the charge +2, the H that has 1 As at 1.54 Å also has 1 Al at 1.93 Å, at the bond's other end.", "At the charge +2: In the search this pair lay above its separated parts at every Fermi level, so it isn't bound, and would last only while they can't move."], "host_crystal": {"space_group": "F-43m", "a_b_c_Å": {"HSE06": [5.682, 5.682, 5.682], "DD-r²SCAN": [5.667, 5.667, 5.667], "r²SCAN": [5.679, 5.679, 5.679]}, "volume_per_atom_Å3": {"HSE06": 22.94, "DD-r²SCAN": 22.76, "r²SCAN": 22.89}, "bulk_modulus_GPa": {"HSE06": 76, "DD-r²SCAN": 78, "r²SCAN": 76}, "elastic_constants_in_HSE06_GPa": {"C11": 116, "C12": 55, "C44": 57}, "band_gap_eV": {"HSE06": 2.09, "DD-r²SCAN": 2.34, "r²SCAN": 1.81}, "gap_under_pressure_meV_per_GPa": {"HSE06": -20.7, "DD-r²SCAN": -18.4, "r²SCAN": -19.6, "G₀W₀": -13.2}, "dipole_to_add_per_unit_charge_for_the_conduction_band_in_HSE06_eV": [-1.6, -1.6, -1.6, 0.0, 0.0, 0.0]}, "states": [{"charge": 2, "net_spin_μB": 0, "structure_in_HSE06": {"point_group_within_0.04_Å": "m", "in_words": "One H lies between the sites, with 1 As at 1.54 Å. One Si has 4 As at 2.37 to 2.40 Å, and lies 0.15 Å from a site of Al, which in the perfect crystal has 4 neighbours at a mean 2.46 Å. The host's other largest moves are Al by 0.56 Å and As by 0.40 Å.", "nearest_atoms_Å": ["H -0.27 1.02 1.02", "Si 0.27 -1.02 -1.02", "As -1.34 0.24 0.25", "Al 0.55 2.26 2.26", "As -1.16 -2.36 -2.36", "As 1.62 0.46 -2.31", "As 1.62 -2.31 0.46"]}, "Bader_charges_and_volumes_in_HSE06": "H -0.41 e and 8.3 Å³; Si +1.26 e and 14.2 Å³; the perfect host's Al +2.07 e and 7.4 Å³; the perfect host's As -2.07 e and 38.5 Å³", "elastic_dipole_eV": {"HSE06": [2.5, 3.8, 3.8, 1.7, 0.7, 0.7], "DD-r²SCAN": [2.6, 3.8, 3.8, 1.7, 0.7, 0.7], "r²SCAN": [2.7, 3.9, 3.9, 1.6, 0.7, 0.7]}, "relaxation_volume_Å3": {"HSE06": 7.1, "DD-r²SCAN": 7.0, "r²SCAN": 7.5}, "relaxation_volume_with_the_Fermi_level_at_the_conduction_band_Å3": {"HSE06": 0.4, "DD-r²SCAN": 1.1, "r²SCAN": 1.2}, "slopes_of_the_formation_energy": {"meV_per_%_of_biaxial_strain": {"(0 0 1), (0 1 0)": {"HSE06": -27, "DD-r²SCAN": -27, "r²SCAN": -29}, "(1 0 0)": {"HSE06": -51, "DD-r²SCAN": -52, "r²SCAN": -52}}, "meV_per_%_of_strain_under_uniaxial_stress": {"[1 1 0], [1 0 1]": {"HSE06": -21, "DD-r²SCAN": -21, "r²SCAN": -22}, "[1 -1 0], [1 0 -1]": {"HSE06": -6, "DD-r²SCAN": -6, "r²SCAN": -7}, "[0 1 1]": {"HSE06": -42, "DD-r²SCAN": -43, "r²SCAN": -42}, "[0 1 -1]": {"HSE06": -8, "DD-r²SCAN": -8, "r²SCAN": -9}}}}, {"charge": 0, "net_spin_μB": 0, "structure_in_HSE06": {"point_group_within_0.04_Å": "3m", "in_words": "One H lies between the sites, with 1 Si at 1.55 Å. One Si has 1 H at 1.55 Å, 3 As at 2.38 Å and 1 As at 2.85 Å, and lies 0.65 Å from a site of Al, which in the perfect crystal has 4 neighbours at a mean 2.46 Å.", "nearest_atoms_Å": ["H -0.45 -0.45 0.45", "Si 0.45 0.45 -0.45", "As 2.30 -0.61 0.61", "As -0.61 -0.61 -2.30", "As -0.61 2.30 0.61", "As 2.09 2.09 -2.09"]}, "Bader_charges_and_volumes_in_HSE06": "H -0.73 e and 7.6 Å³; Si +1.64 e and 11.7 Å³", "elastic_dipole_eV": {"HSE06": [-1.2, -1.2, -1.2, 0.0, 0.0, 0.0], "DD-r²SCAN": [-0.9, -0.9, -0.9, 0.0, 0.0, 0.0], "r²SCAN": [-0.8, -0.8, -0.8, 0.0, 0.0, 0.0]}, "relaxation_volume_Å3": {"HSE06": -2.4, "DD-r²SCAN": -1.9, "r²SCAN": -1.7}, "slopes_of_the_formation_energy": {"meV_per_%_of_biaxial_strain": {"(0 0 1), (0 1 0), (1 0 0)": {"HSE06": 12, "DD-r²SCAN": 10, "r²SCAN": 9}}, "meV_per_%_of_strain_under_uniaxial_stress": {"[1 1 0], [1 -1 0], [1 0 -1], [0 1 1], [0 1 -1], [1 0 1]": {"HSE06": 6, "DD-r²SCAN": 5, "r²SCAN": 4}}}}], "levels": [{"transition": "(+2/0)", "above_the_valence_band_eV": {"HSE06": 0.53, "DD-r²SCAN": 0.6, "r²SCAN": 0.3}, "growth_of_its_distance_from_the_valence_band_meV_per_GPa": {"HSE06": -30, "DD-r²SCAN": -28, "r²SCAN": -29}, "growth_of_its_distance_from_the_conduction_band_meV_per_GPa": {"HSE06": 9, "DD-r²SCAN": 9, "r²SCAN": 9}}], "agreement_of_the_methods": "Each of the defect's volumes and slopes has 3 methods. Of the 11 that aren't close to zero, they agree on every sign, and their range is a median 7% of the largest size. They agree on the order of the charges' volumes.", "series_in_HSE06": {"hydrostatic_pressure": {"volume_change_%": [-1.5, 0.0, 1.5], "pressure_GPa": [1.17, 0.0, -1.1], "band_gap_eV": [2.067, 2.091, 2.115], "charge_+2": {"change_in_formation_energy_meV": [51, 0, -52], "the_same_at_the_conduction_band_meV": [4, 0, -4], "mean_distance_from_H_to_its_1_nearest_As_Å": [1.534, 1.536, 1.539], "mean_distance_from_Si_to_its_4_nearest_As_Å": [2.376, 2.386, 2.397]}, "charge_0": {"change_in_formation_energy_meV": [-19, 0, 16], "mean_distance_from_H_to_its_1_nearest_Si_Å": [1.559, 1.554, 1.55], "mean_distance_from_Si_to_its_1_nearest_H_Å": [1.559, 1.554, 1.55]}, "(+2/0)_above_the_valence_band_eV": [0.494, 0.529, 0.563]}, "biaxial_strain_on_(0 0 1)_unless_another_is_named": {"strain_%": [-2.0, -1.0, 0.0, 1.0, 2.0], "stress_GPa": [-2.53, -1.23, 0.0, 1.15, 2.24], "volume_change_per_unit_strain": 1.05, "band_gap_eV": [1.917, 2.006, 2.091, 1.98, 1.877], "rise_of_the_valence_top_beyond_its_mean_slope_meV": [78, 36, 0, 64, 128], "what_spin–orbit_coupling_would_add_to_that_rise_meV": [1, 0, 0, -26, -43], "charge_+2": {"plane": ["(0 0 1)", "(0 0 1)", null, "(1 0 0)", "(1 0 0)"], "change_in_formation_energy_meV": [193, 96, 0, 75, 145], "the_same_at_the_conduction_band_meV": [-154, -74, 0, -146, -283], "mean_distance_from_H_to_its_1_nearest_As_Å": [1.537, 1.536, 1.536, 1.538, 1.541], "mean_distance_from_Si_to_its_4_nearest_As_Å": [2.371, 2.379, 2.386, 2.393, 2.4]}, "charge_0": {"change_in_formation_energy_meV": [-24, -12, 0, 12, 24], "mean_distance_from_H_to_its_1_nearest_Si_Å": [1.559, 1.557, 1.554, 1.552, 1.548], "mean_distance_from_Si_to_its_1_nearest_H_Å": [1.559, 1.557, 1.554, 1.552, 1.548]}, "(+2/0)_above_the_valence_band_eV": [0.421, 0.476, 0.529, 0.498, 0.469]}, "uniaxial_stress_along_[1 1 0]_unless_another_is_named": {"strain_%": [-1.0, 0.0, 1.0], "stress_GPa": [-1.19, 0.0, 1.14], "volume_change_per_unit_strain": 0.51, "band_gap_eV": [2.005, 2.091, 2.03], "rise_of_the_valence_top_beyond_its_mean_slope_meV": [62, 0, 31], "what_spin–orbit_coupling_would_add_to_that_rise_meV": [-24, 0, -2], "charge_+2": {"direction": ["[1 -1 0]", null, "[0 1 1]"], "change_in_formation_energy_meV": [128, 0, 18], "the_same_at_the_conduction_band_meV": [-43, 0, -104], "mean_distance_from_H_to_its_1_nearest_As_Å": [1.537, 1.536, 1.538], "mean_distance_from_Si_to_its_4_nearest_As_Å": [2.382, 2.386, 2.389]}, "charge_0": {"direction": ["[1 -1 0]", null, "[1 1 0]"], "change_in_formation_energy_meV": [-7, 0, 4], "mean_distance_from_H_to_its_1_nearest_Si_Å": [1.554, 1.554, 1.551], "mean_distance_from_Si_to_its_1_nearest_H_Å": [1.554, 1.554, 1.551]}, "(+2/0)_above_the_valence_band_eV": [0.462, 0.529, 0.522]}}, "run_times": ["HSE06 relaxation and search for lower states of the perfect supercell, in the DFT code (256 atoms): 82 s on one H200.", "HSE06 relaxation and search for lower states, in the DFT code, 2 runs (257 atoms): 97 to 112 s each on one H100.", "HSE06 relaxations and searches for lower states under strain of the perfect supercell, in the DFT code, 5 runs (256 atoms): 155 to 287 s each on one H200.", "HSE06 relaxations and searches for lower states under strain of the perfect supercell, in the DFT code (256 atoms): 311 s on one H100.", "HSE06 relaxations and searches for lower states under strain, in the DFT code, 2 runs (257 atoms): 755 to 803 s each on one H100.", "DD-r²SCAN relaxation and search for lower states of the perfect supercell, in the DFT code (256 atoms): 118 s on one H200.", "DD-r²SCAN relaxation and search for lower states, in the DFT code, 2 runs (257 atoms): 143 to 151 s each on one H100.", "r²SCAN relaxation and search for lower states of the perfect supercell, in the DFT code (256 atoms): 209 s on 32 vCPUs (AMD EPYC).", "r²SCAN relaxation and search for lower states, in the DFT code, 2 runs (257 atoms): 343 to 401 s each on 32 vCPUs (AMD EPYC)."]}